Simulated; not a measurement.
{"material": "amorphous Si₆₇Al₃₃ oxynitride with 32% N", "family": "silicate, aluminate and oxynitride glasses", "design": {"Al": 33, "Mg": 0, "Sr": 0, "La": 0, "Y": 0, "Sc": 0, "Ta": 0, "Ti": 0, "nitrogen": 32}, "nominal_atomic_percent": {"Si": 25.95, "Al": 12.78, "O": 41.66, "N": 19.61}, "method": "One small cell of this glass, which a learned potential quenched from the melt. r²SCAN in the DFT code relaxed the atoms without spin, in a cell whose volume the potential had set, and HSE06 was run on the result. A gap lies between a cell's highest filled and lowest empty levels at Γ, so tail and defect states count. The formation energy is from the elements' crystals and O₂ and N₂ molecules, with no correction. The quench is many orders of magnitude faster than any real melt's, and the glass has no hydrogen or pores, so a deposited film may be denser or lighter. This composition may crystallise, unmix or lose nitrogen when it is really melted.", "check_against_measurements": "None of these values has been checked against measurements.", "atoms_in_the_cell": {"Al": 10, "N": 16, "O": 33, "Si": 21}, "shows_crystalline_order": false, "formation_energy_ev_per_atom": -2.277, "r2scan_gap_ev": 3.659, "hse06_gap_ev": 4.615, "relaxation": {"converged": true, "steps": 7, "energy_change_ev": -0.108, "largest_force_left_ev_per_angstrom": 0.022}, "structure_from_the_learned_potential": {"cubic_cell_side_angstrom": 9.971, "positions_angstrom": {"Al": [[1.384, 6.844, 2.613], [3.925, 4.567, 9.144], [6.357, 1.661, 3.933], [6.483, 8.75, 4.599], [4.913, 2.211, 6.949], [6.616, 3.916, 2.191], [7.367, 3.542, 5.412], [7.019, 1.538, 9.654], [4.603, 6.544, 1.595], [6.813, 8.599, 0.509]], "N": [[6.977, 8.644, 8.651], [0.547, 6.749, 0.972], [3.741, 0.813, 1.32], [3.162, 6.815, 2.714], [3.395, 5.513, 5.205], [4.34, 6.231, 9.783], [9.729, 3.599, 9.153], [0.663, 0.515, 5.39], [6.44, 5.15, 5.919], [8.734, 4.919, 1.951], [1.605, 0.668, 2.959], [3.473, 1.166, 6.124], [1.138, 2.174, 7.663], [5.825, 1.261, 8.254], [5.232, 0.106, 3.713], [2.916, 8.72, 4.844]], "O": [[8.572, 2.309, 5.991], [7.694, 0.368, 4.476], [2.187, 7.42, 8.605], [8.214, 5.761, 9.697], [1.735, 9.017, 0.602], [5.896, 2.429, 5.492], [7.312, 3.189, 0.538], [5.188, 7.484, 4.484], [8.551, 9.55, 6.759], [4.451, 6.668, 7.223], [5.767, 5.377, 2.106], [1.195, 1.538, 0.394], [8.719, 1.134, 9.322], [6.465, 0.388, 1.084], [7.693, 7.508, 4.643], [8.423, 6.875, 6.973], [8.653, 4.972, 4.844], [4.346, 8.866, 8.537], [0.058, 2.959, 3.228], [2.254, 4.534, 8.776], [0.966, 5.26, 3.83], [4.314, 3.295, 0.262], [7.427, 3.144, 3.608], [0.986, 4.699, 6.527], [7.992, 7.786, 1.444], [1.914, 2.954, 4.933], [2.698, 3.068, 2.444], [0.673, 8.107, 3.611], [4.518, 3.985, 7.397], [5.367, 2.568, 2.518], [9.721, 8.267, 8.812], [5.265, 8.317, 1.469], [5.533, 9.391, 6.195]], "Si": [[3.645, 7.126, 4.292], [3.832, 7.306, 8.608], [1.047, 3.914, 7.996], [1.545, 2.334, 3.334], [1.049, 7.81, 9.699], [5.042, 9.888, 1.966], [7.724, 6.247, 5.62], [3.999, 2.51, 1.599], [4.162, 9.838, 5.212], [5.698, 9.562, 7.921], [8.569, 4.249, 0.221], [2.045, 0.456, 1.278], [1.894, 4.709, 5.176], [8.436, 8.301, 7.803], [4.792, 5.333, 6.355], [0.156, 1.893, 9.14], [1.799, 1.552, 6.219], [1.41, 9.396, 4.202], [9.426, 4.455, 3.451], [8.86, 0.741, 5.657], [8.848, 6.49, 1.091]]}}, "structure_relaxed_by_dft": {"cubic_cell_side_angstrom": 9.971, "positions_angstrom": {"Al": [[1.404, 6.894, 2.568], [3.916, 4.578, 9.161], [6.342, 1.655, 3.936], [6.485, 8.738, 4.592], [4.903, 2.224, 6.947], [6.61, 3.917, 2.195], [7.346, 3.55, 5.404], [7.034, 1.522, 9.634], [4.598, 6.513, 1.596], [6.79, 8.57, 0.491]], "N": [[6.978, 8.658, 8.64], [0.545, 6.733, 0.946], [3.745, 0.802, 1.313], [3.17, 6.831, 2.711], [3.401, 5.534, 5.208], [4.333, 6.239, 9.787], [9.75, 3.588, 9.175], [0.649, 0.523, 5.383], [6.435, 5.158, 5.926], [8.742, 4.933, 1.965], [1.606, 0.675, 2.958], [3.459, 1.17, 6.133], [1.143, 2.186, 7.658], [5.831, 1.273, 8.24], [5.237, 0.093, 3.71], [2.913, 8.716, 4.832]], "O": [[8.539, 2.307, 6.007], [7.677, 0.364, 4.489], [2.191, 7.448, 8.595], [8.219, 5.723, 9.704], [1.756, 8.971, 0.665], [5.88, 2.435, 5.484], [7.337, 3.177, 0.546], [5.197, 7.468, 4.486], [8.574, 9.559, 6.762], [4.458, 6.681, 7.228], [5.775, 5.375, 2.14], [1.206, 1.489, 0.354], [8.731, 1.124, 9.297], [6.467, 0.372, 1.063], [7.708, 7.506, 4.631], [8.404, 6.881, 6.985], [8.654, 4.959, 4.859], [4.349, 8.882, 8.566], [0.066, 2.964, 3.219], [2.244, 4.546, 8.807], [0.971, 5.266, 3.845], [4.315, 3.293, 0.266], [7.417, 3.137, 3.609], [1.002, 4.706, 6.543], [7.976, 7.765, 1.419], [1.921, 2.968, 4.937], [2.692, 3.059, 2.421], [0.66, 8.129, 3.579], [4.495, 3.994, 7.392], [5.371, 2.555, 2.506], [9.719, 8.276, 8.829], [5.264, 8.305, 1.475], [5.503, 9.392, 6.194]], "Si": [[3.652, 7.133, 4.287], [3.836, 7.317, 8.61], [1.053, 3.921, 8.005], [1.555, 2.341, 3.343], [1.058, 7.815, 9.693], [5.049, 9.876, 1.957], [7.724, 6.257, 5.621], [4.004, 2.495, 1.593], [4.143, 9.841, 5.218], [5.691, 9.573, 7.927], [8.601, 4.23, 0.254], [2.053, 0.441, 1.272], [1.903, 4.729, 5.184], [8.443, 8.313, 7.806], [4.78, 5.35, 6.362], [0.159, 1.887, 9.125], [1.783, 1.543, 6.217], [1.408, 9.4, 4.2], [9.436, 4.464, 3.461], [8.839, 0.752, 5.657], [8.848, 6.484, 1.075]]}}, "run_times": ["a learned potential's quench at 7 K/ps in LAMMPS, 4 melts to a run, 4 runs (400 to 403 atoms): 4,763 to 5,131 s each on 4 vCPUs (AMD EPYC).", "a learned potential's quench of 6 small cells in LAMMPS (80 atoms): 261 s on 4 vCPUs (AMD EPYC).", "r²SCAN relaxation, 6 runs (80 atoms): 17 to 33 s each on 16 vCPUs (AMD EPYC, Intel Xeon).", "r²SCAN single point, 6 runs (80 atoms): 5 to 10 s each on 16 vCPUs (AMD EPYC).", "HSE06 single point, 6 runs (80 atoms): 11 to 16 s each on 16 vCPUs (AMD EPYC)."]}